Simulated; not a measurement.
{"material": "Fm-3m HfN(100) on F-43m AlSb(110)", "family": "metals on semiconductors and insulators", "design": {"substrate": "AlSb", "film": "HfN", "fit": 1}, "method": "One abrupt interface between two stoichiometric slabs in vacuum, at 0 K, with the film strained to the substrate. Indices are on the axes of each space group's standard setting. Each crystal was relaxed beforehand in r²SCAN+rVV10 in VASP. The learned potential PET-MAD ranked its faces and endings, and with D3 chose the arrangement, and but for magnetic metals and some other magnets set the film's thinning and inner displacements and each slab's far face, which DFT holds as they are. r²SCAN+rVV10 in our DFT code (PAW, 480 eV, dipole correction) relaxed up to 6 Å on each side of the interface, and the same atoms of each slab alone, for up to three pairs of endings. The values are those of the pair with the highest work of separation less the cost of its two cuts, which is the potential's less what the bare slabs gain in DFT. Band edges are those of the unstrained bulk crystals in HSE06, plus any spin–orbit shift from r²SCAN in VASP, lined up by the atoms' potentials in each slab's middle, and followed to the interface along any field there.", "check_against_measurements": {"summary": "The barriers were compared with published measurements on 249 pairs, whatever face was measured and with a pair's two barriers related by its measured gap, and were 0.45 eV off for electrons and 0.53 for holes (root mean square), with the largest misses on wide gaps. Their differences between two substrates under one metal beat predicting none, though for electrons only narrowly without the gaps of over 5 eV, but those between two metals on one substrate didn't: they were 0.44 eV off against 0.38, though 70% of those measured at 0.2 eV or more had the right sign. The works were compared with those of 62 pairs, mostly from liquid drops on ceramics or glass and then raised by 28% (the median by which the solid metals' calculated surface energies exceed their liquids' measured surface tensions), and were 0.76 J/m² too high on average, most of all on nitrides, SiC and diamond, and their differences were worse than predicting none (1.04 against 0.54 J/m²). The dipole is unchecked. Where two metals' barriers were calculated to differ by 0.65 eV or more, the measured difference was typically a third of that, so a ranking of metals is the calculation's, and may not hold in real contacts. The 25 electron barriers that were calculated at 0.6 eV or less, with 1.5 eV or more for holes, were 0.5 eV too low on average. About a fifth of the library was added after this comparison: most of its magnets, ordered alloys and semimetals, every crystal of over 24 atoms, and those with Pr, Nd or a noble gas. Eleven electron barriers with those metals, seven of them Cr's, were then 0.77 eV off, or 0.43 without Cr on BN, which was 2.2 eV too low. Three more were stopped unfinished.", "properties": {"electron barrier": {"bar": "missed, with an error in a change of substrate of 0.63 eV, against a bar of 0.40 and 1.31 for predicting no change", "least_change_taken_as_resolved": "0.65 eV"}, "hole barrier": {"bar": "missed, with an error in a change of substrate of 0.80 eV, against a bar of 0.40 and 1.71 for predicting no change", "least_change_taken_as_resolved": "0.8 eV"}}, "failed": {"a barrier's change between two metals on one substrate": "an error of 0.44 eV, against a bar of 0.40 and 0.38 for predicting no change", "work of separation": "an error in a change of 1.04 J/m², against a bar of 0.45 and 0.54 for predicting no change"}}, "known_limit": "Against measurements of liquid metals on crystals with a gap, this method's works of separation did worse than predicting no change. They are those of ideal, clean faces, and can be many times the measured ones, above all on diamond, SiC and nitrides. Our DFT code often warns that a k-mesh, which is shifted off Γ, lacks the crystal's symmetry. For 107 bulk crystals with that warning, the HSE06 gaps were within 0.1 eV of VASP's. Its effect on the slabs is untested.", "warnings": ["Nothing tests how far the two crystals would react in time, or whether this interface could be grown. Other faces, endings or oxygen contents can give very different values."], "substrate": {"formula": "AlSb", "space_group": "F-43m", "lattice_lengths_A": [6.165, 6.165, 6.165], "face": "(110)", "cells_in_the_ending": 1, "outer_planes_before_relaxing": "AlSb, AlSb at 2.2 Å", "on_the_relaxed_bare_face": "each element's outermost atom lies at a depth of 0.0 Å for Sb and 0.8 Å for Al", "hse06_gap_eV": 1.55, "r2scan_rvv10_gap_without_spin_orbit_coupling_eV": 1.45, "spin_orbit_coupling_included": true, "bare_ionisation_energy_eV": 5.07, "bare_electron_affinity_eV": 3.51}, "film": {"formula": "HfN", "space_group": "Fm-3m", "lattice_lengths_A": [4.514, 4.514, 4.514], "face": "(100)", "cells_in_the_ending": 1, "outer_planes_before_relaxing": "HfN, HfN at 2.3 Å", "on_the_relaxed_bare_face": "each element's outermost atom lies at a depth of 0.0 Å for N and 0.2 Å for Hf", "note": "The lattice lengths are the unstrained crystal's, and the bare levels the strained film's.", "bare_work_function_eV": 2.2}, "fit": "8 cells of HfN(100) on 3 of AlSb(110), with [011] along [001], in 80.6 Å² and 162 atoms; the film is strained by +2.4% and −3.4% in the plane and +0.3% along its normal", "values": {"electron_barrier_eV": 1.34, "hole_barrier_eV": 0.22, "work_of_separation_J_per_m2": 1.33, "shortest_distance_across_A": 2.94, "interface_dipole_eV": -2.66}, "standard_errors": {}, "definitions": {"electron_barrier_eV": "The substrate's conduction edge less the Fermi level.", "hole_barrier_eV": "The Fermi level less the substrate's valence edge.", "work_of_separation_J_per_m2": "The energy to part the interface into two relaxed slabs, with the film still strained.", "shortest_distance_across_A": "The shortest distance between an atom of the substrate and one of the film.", "interface_dipole_eV": "How far joining raises the film's levels against the substrate's, from where a common vacuum level puts them."}, "search": ["the learned potential PET-MAD, with D3's dispersion, relaxed 32 placings, and has a work of separation of 1.05 J/m² for this one", "AlSb ends, before relaxing and in one cell of its face, in AlSb, AlSb at 2.2 Å", "HfN ends, before relaxing and in one cell of its face, in HfN, HfN at 2.3 Å"], "other_endings": [], "bonding": "shortest distance across 2.94 Å (Hf–Sb, the film's atom first); contacts within 1.17 times their covalent radii and 0.7 Å of both atoms' shortest: Hf–Sb 7.4 per nm² at 2.94–3.51 Å, Hf–Al 5.0 per nm² at 2.96–3.07 Å", "structure": {"cell_A": [[0.0, 6.165, 0.0], [-13.078, 0.0, 0.0], [0.0, 0.0, 50.4]], "symbols": "Al Sb Al Sb Al Sb Al Sb Al Sb Al Sb Al Sb Al Sb Al Sb Al Sb Al Sb Al Sb Al Sb Al Sb Al Sb Al Sb Al Sb Al Sb Al Sb Al Sb Al Sb Al Sb Al Sb Al Sb Al Sb Al Sb Al Sb Al Sb Al Sb Al Sb Al Sb Al Sb Al Sb Hf N Hf N Hf N Hf N Hf N Hf N Hf N Hf N Hf N Hf N Hf N Hf N Hf N Hf N Hf N Hf N Hf N Hf N Hf N Hf N Hf N Hf N Hf N Hf N Hf N Hf N Hf N Hf N Hf N Hf N Hf N Hf N Hf N Hf N Hf N Hf N Hf N Hf N Hf N Hf N Hf N Hf N Hf N Hf N Hf N Hf N Hf N Hf N", "substrate_atoms": 66, "positions_from_the_learned_potential_A": [[-8.73, 0.49, 7.87], [-6.54, 1.73, 7.06], [-6.54, 3.06, 9.39], [-8.72, 4.61, 9.53], [-8.72, 0.02, 11.69], [-6.54, 1.57, 11.64], [-6.54, 3.08, 13.85], [-8.72, 4.62, 13.85], [-8.72, 0.0, 16.03], [-6.54, 1.54, 16.03], [-6.54, 3.08, 18.21], [-8.72, 4.62, 18.21], [-8.72, 0.0, 20.39], [-6.54, 1.54, 20.39], [-6.54, 3.08, 22.57], [-8.72, 4.62, 22.57], [-8.72, 0.01, 24.74], [-6.55, 1.55, 24.75], [-6.53, 3.15, 26.89], [-8.72, 4.67, 26.95], [-8.72, 0.08, 29.13], [-6.5, 1.7, 29.09], [-4.37, 0.49, 7.87], [-2.18, 1.73, 7.06], [-2.18, 3.06, 9.39], [-4.36, 4.61, 9.53], [-4.36, 0.02, 11.69], [-2.18, 1.57, 11.64], [-2.18, 3.08, 13.85], [-4.36, 4.62, 13.85], [-4.36, 0.0, 16.03], [-2.18, 1.54, 16.03], [-2.18, 3.08, 18.21], [-4.36, 4.62, 18.21], [-4.36, 0.0, 20.39], [-2.18, 1.54, 20.39], [-2.18, 3.08, 22.57], [-4.36, 4.62, 22.57], [-4.36, 0.01, 24.73], [-2.18, 1.54, 24.73], [-2.19, 3.04, 26.92], [-4.34, 4.61, 26.88], [-4.39, 5.99, 29.17], [-2.18, 1.44, 29.08], [-0.01, 0.49, 7.87], [-10.9, 1.73, 7.06], [-10.9, 3.06, 9.39], [-13.08, 4.61, 9.53], [-0.0, 0.02, 11.69], [-10.9, 1.57, 11.64], [-10.9, 3.08, 13.85], [-13.08, 4.62, 13.85], [0.0, 0.0, 16.03], [-10.9, 1.54, 16.03], [-10.9, 3.08, 18.21], [0.0, 4.62, 18.21], [-13.08, 0.0, 20.39], [-10.9, 1.54, 20.39], [-10.9, 3.08, 22.57], [-13.08, 4.62, 22.57], [-0.01, 0.01, 24.73], [-10.89, 1.55, 24.75], [-10.92, 3.15, 26.89], [-0.03, 4.62, 26.88], [-13.06, 5.98, 29.17], [-10.95, 1.7, 29.09], [-0.55, 3.7, 43.14], [-2.18, 2.16, 43.34], [-2.19, 2.16, 40.97], [-0.55, 3.7, 40.99], [-0.55, 3.7, 38.72], [-2.19, 2.16, 38.72], [-2.19, 2.17, 36.46], [-0.55, 3.7, 36.48], [-0.55, 3.71, 34.21], [-2.19, 2.17, 34.16], [-2.19, 2.21, 31.91], [-0.54, 3.7, 31.97], [-10.36, 3.7, 43.14], [-11.99, 2.16, 43.34], [-11.99, 2.16, 40.97], [-10.36, 3.7, 40.99], [-10.36, 3.7, 38.72], [-12.0, 2.16, 38.72], [-11.99, 2.16, 36.45], [-10.36, 3.7, 36.48], [-10.34, 3.68, 34.2], [-11.98, 2.16, 34.13], [-11.97, 2.16, 31.89], [-10.34, 3.69, 31.96], [-7.09, 3.7, 43.14], [-8.72, 2.16, 43.34], [-8.72, 2.16, 40.97], [-7.09, 3.7, 40.99], [-7.09, 3.7, 38.72], [-8.73, 2.16, 38.72], [-8.73, 2.16, 36.48], [-7.09, 3.7, 36.48], [-7.11, 3.68, 34.2], [-8.72, 2.15, 34.14], [-8.73, 2.02, 31.45], [-7.11, 3.69, 31.96], [-3.82, 3.7, 43.14], [-5.45, 2.16, 43.34], [-5.46, 2.16, 40.97], [-3.82, 3.7, 40.99], [-3.82, 3.7, 38.72], [-5.46, 2.16, 38.72], [-5.46, 2.16, 36.45], [-3.82, 3.7, 36.48], [-3.82, 3.71, 34.21], [-5.47, 2.16, 34.13], [-5.49, 2.16, 31.89], [-3.83, 3.7, 31.97], [-0.55, 0.62, 43.14], [-2.18, 5.25, 43.34], [-2.19, 5.24, 40.97], [-0.55, 0.62, 40.99], [-0.55, 0.62, 38.72], [-2.19, 5.24, 38.72], [-2.19, 5.24, 36.45], [-0.55, 0.62, 36.5], [-0.55, 0.62, 34.23], [-2.19, 5.25, 34.07], [-2.19, 5.31, 31.8], [-0.53, 0.66, 32.05], [-10.36, 0.62, 43.14], [-11.99, 5.25, 43.34], [-11.99, 5.24, 40.97], [-10.36, 0.62, 40.99], [-10.36, 0.62, 38.72], [-12.0, 5.24, 38.72], [-12.0, 5.24, 36.45], [-10.36, 0.62, 36.49], [-10.34, 0.62, 34.22], [-11.99, 5.24, 34.12], [-12.01, 5.24, 31.86], [-10.37, 0.59, 32.06], [-7.09, 0.62, 43.14], [-8.72, 5.25, 43.34], [-8.72, 5.24, 40.97], [-7.09, 0.62, 40.99], [-7.09, 0.62, 38.72], [-8.73, 5.24, 38.72], [-8.73, 5.24, 36.46], [-7.09, 0.62, 36.49], [-7.11, 0.62, 34.23], [-8.73, 5.24, 34.16], [-8.73, 5.18, 31.92], [-7.09, 0.59, 32.06], [-3.82, 0.62, 43.14], [-5.45, 5.25, 43.34], [-5.46, 5.24, 40.97], [-3.82, 0.62, 40.99], [-3.82, 0.62, 38.72], [-5.46, 5.24, 38.72], [-5.45, 5.24, 36.45], [-3.82, 0.62, 36.5], [-3.83, 0.62, 34.23], [-5.46, 5.24, 34.12], [-5.44, 5.24, 31.87], [-3.84, 0.66, 32.04]], "relaxed_positions_A": [[-8.73, 0.49, 7.87], [-6.54, 1.73, 7.06], [-6.54, 3.06, 9.39], [-8.72, 4.61, 9.53], [-8.72, 0.02, 11.69], [-6.54, 1.57, 11.64], [-6.54, 3.08, 13.85], [-8.72, 4.62, 13.85], [-8.72, 0.0, 16.03], [-6.54, 1.54, 16.03], [-6.54, 3.08, 18.21], [-8.72, 4.62, 18.21], [-8.72, 0.0, 20.39], [-6.54, 1.54, 20.39], [-6.54, 3.08, 22.57], [-8.72, 4.62, 22.57], [-8.72, 0.02, 24.73], [-6.54, 1.55, 24.75], [-6.54, 3.15, 26.88], [-8.72, 4.69, 26.94], [-8.72, 0.06, 29.13], [-6.52, 1.7, 29.1], [-4.37, 0.49, 7.87], [-2.18, 1.73, 7.06], [-2.18, 3.06, 9.39], [-4.36, 4.61, 9.53], [-4.36, 0.02, 11.69], [-2.18, 1.57, 11.64], [-2.18, 3.08, 13.85], [-4.36, 4.62, 13.85], [-4.36, 0.0, 16.03], [-2.18, 1.54, 16.03], [-2.18, 3.08, 18.21], [-4.36, 4.62, 18.21], [-4.36, 0.0, 20.39], [-2.18, 1.54, 20.39], [-2.18, 3.08, 22.57], [-4.36, 4.62, 22.57], [-4.35, 0.01, 24.74], [-2.18, 1.54, 24.74], [-2.18, 3.04, 26.94], [-4.35, 4.62, 26.9], [-4.42, 5.98, 29.19], [-2.18, 1.41, 29.1], [-0.01, 0.49, 7.87], [-10.9, 1.73, 7.06], [-10.9, 3.06, 9.39], [-13.08, 4.61, 9.53], [-0.0, 0.02, 11.69], [-10.9, 1.57, 11.64], [-10.9, 3.08, 13.85], [-13.08, 4.62, 13.85], [0.0, 0.0, 16.03], [-10.9, 1.54, 16.03], [-10.9, 3.08, 18.21], [0.0, 4.62, 18.21], [-13.08, 0.0, 20.39], [-10.9, 1.54, 20.39], [-10.9, 3.08, 22.57], [-13.08, 4.62, 22.57], [-0.01, 0.01, 24.74], [-10.9, 1.55, 24.75], [-10.9, 3.15, 26.88], [-0.02, 4.62, 26.9], [-13.03, 5.98, 29.18], [-10.92, 1.7, 29.1], [-0.55, 3.7, 43.15], [-2.18, 2.16, 43.35], [-2.19, 2.16, 40.99], [-0.55, 3.7, 41.01], [-0.55, 3.7, 38.74], [-2.19, 2.16, 38.74], [-2.19, 2.16, 36.44], [-0.55, 3.7, 36.52], [-0.55, 3.71, 34.24], [-2.19, 2.16, 34.16], [-2.19, 2.19, 31.93], [-0.55, 3.69, 31.99], [-10.36, 3.7, 43.15], [-11.99, 2.16, 43.35], [-11.99, 2.16, 40.99], [-10.36, 3.7, 41.01], [-10.36, 3.7, 38.74], [-12.0, 2.16, 38.74], [-11.99, 2.16, 36.44], [-10.36, 3.69, 36.52], [-10.35, 3.69, 34.24], [-11.99, 2.16, 34.12], [-11.95, 2.15, 31.9], [-10.33, 3.68, 31.98], [-7.09, 3.7, 43.15], [-8.72, 2.16, 43.35], [-8.72, 2.16, 40.99], [-7.09, 3.7, 41.01], [-7.09, 3.7, 38.74], [-8.73, 2.16, 38.74], [-8.73, 2.16, 36.47], [-7.09, 3.69, 36.52], [-7.1, 3.69, 34.24], [-8.73, 2.15, 34.12], [-8.73, 2.03, 31.5], [-7.12, 3.68, 31.98], [-3.82, 3.7, 43.15], [-5.45, 2.16, 43.35], [-5.46, 2.16, 40.99], [-3.82, 3.7, 41.01], [-3.82, 3.7, 38.74], [-5.46, 2.16, 38.74], [-5.46, 2.16, 36.44], [-3.82, 3.7, 36.52], [-3.82, 3.71, 34.24], [-5.46, 2.16, 34.12], [-5.5, 2.15, 31.9], [-3.82, 3.69, 31.99], [-0.55, 0.62, 43.15], [-2.18, 5.24, 43.35], [-2.19, 5.24, 40.99], [-0.55, 0.62, 41.01], [-0.55, 0.62, 38.74], [-2.19, 5.24, 38.74], [-2.19, 5.24, 36.43], [-0.55, 0.62, 36.53], [-0.54, 0.61, 34.23], [-2.19, 5.25, 34.04], [-2.19, 5.3, 31.78], [-0.54, 0.65, 32.07], [-10.36, 0.62, 43.15], [-11.99, 5.24, 43.35], [-11.99, 5.24, 40.99], [-10.36, 0.62, 41.01], [-10.36, 0.62, 38.74], [-12.0, 5.24, 38.74], [-12.0, 5.24, 36.44], [-10.36, 0.62, 36.52], [-10.35, 0.61, 34.23], [-11.99, 5.24, 34.1], [-12.04, 5.23, 31.87], [-10.36, 0.59, 32.07], [-7.09, 0.62, 43.15], [-8.72, 5.24, 43.35], [-8.72, 5.24, 40.99], [-7.09, 0.62, 41.01], [-7.09, 0.62, 38.74], [-8.73, 5.24, 38.74], [-8.73, 5.24, 36.44], [-7.1, 0.62, 36.52], [-7.1, 0.61, 34.23], [-8.73, 5.23, 34.14], [-8.73, 5.18, 31.94], [-7.09, 0.59, 32.07], [-3.82, 0.62, 43.15], [-5.45, 5.24, 43.35], [-5.46, 5.24, 40.99], [-3.82, 0.62, 41.01], [-3.82, 0.62, 38.74], [-5.46, 5.24, 38.74], [-5.45, 5.24, 36.44], [-3.82, 0.62, 36.53], [-3.83, 0.61, 34.23], [-5.46, 5.24, 34.1], [-5.41, 5.23, 31.87], [-3.83, 0.65, 32.07]], "largest_force_eV_per_A": 0.014}, "run_times": ["structure search with the learned potential PET-MAD and D3 (162 atoms): 245 s on 16 vCPUs (AMD EPYC).", "r²SCAN+rVV10 potentials and edges of a bulk crystal in our DFT code (2 atoms): 8 s on 16 vCPUs (AMD EPYC).", "HSE06 band edges of a bulk crystal in our DFT code (2 atoms): 15 s on 16 vCPUs (AMD EPYC).", "r²SCAN+rVV10 relaxation of a slab in our DFT code, 3 runs (66 to 162 atoms): 50 to 1,058 s each on 16 vCPUs (Intel Xeon).", "r²SCAN+rVV10 single point of a slab in our DFT code (162 atoms): 449 s on 60 vCPUs (Intel Xeon).", "r²SCAN+rVV10 single point of a slab in our DFT code, 2 runs (66 to 96 atoms): 70 to 430 s each on 16 vCPUs (AMD EPYC, Intel Xeon)."]}